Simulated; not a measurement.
{"material": "I4/mmm WSi₂(001) on C2/m Y₂Si₂O₇(110)", "family": "metals on semiconductors and insulators", "design": {"substrate": "Y2Si2O7", "film": "WSi2", "fit": 1}, "method": "One abrupt interface between two stoichiometric slabs in vacuum, at 0 K, with the film strained to the substrate. Each crystal was relaxed beforehand in r²SCAN+rVV10 in VASP. The learned potential PET-MAD ranked its faces and endings, and with D3 chose the arrangement, and but for a ferromagnet set the film's thinning and inner displacements and each slab's far face, which DFT holds as they are. r²SCAN+rVV10 in our DFT code (PAW, 480 eV, dipole correction) relaxed up to 6 Å on each side of the interface, and the same atoms of each slab alone, for up to three pairs of endings. The values are those of the pair with the highest work of separation less what its two cuts cost in the potential. Band edges are those of the unstrained bulk crystals in HSE06, plus any spin–orbit shift from r²SCAN in VASP, lined up by the atoms' potentials in each slab's middle, and followed to the interface along any field there.", "check_against_measurements": {"summary": "The barriers were compared with published measurements on 249 pairs, whatever face was measured and with a pair's two barriers related by its measured gap, and were 0.45 eV off for electrons and 0.53 for holes (root mean square), with the largest misses on wide gaps. Their differences between two substrates under one metal beat predicting none, though for electrons only narrowly without the gaps of over 5 eV, but those between two metals on one substrate didn't: they were 0.44 eV off against 0.38, though 70% of those measured at 0.2 eV or more had the right sign. The works were compared with those of 62 pairs, mostly from liquid drops on ceramics or glass and then raised by 28% (the median by which the solid metals' calculated surface energies exceed their liquids' measured surface tensions), and were 0.76 J/m² too high on average, most of all on nitrides, SiC and diamond, and their differences were worse than predicting none (1.04 against 0.54 J/m²). The dipole is unchecked. Where two metals' barriers were calculated to differ by 0.65 eV or more, the measured difference was typically a third of that, so a ranking of metals is the calculation's, and may not hold in real contacts. The 25 electron barriers that were calculated at 0.6 eV or less, with 1.5 eV or more for holes, were 0.5 eV too low on average. About a fifth of the library was added after this comparison: most of its magnets, ordered alloys and semimetals, every crystal of over 24 atoms, and those with Pr, Nd or a noble gas. Eleven electron barriers with those metals, seven of them Cr's, were then 0.77 eV off, or 0.43 without Cr on BN, which was 2.2 eV too low. Three more were stopped unfinished.", "properties": {"electron barrier": {"bar": "missed, with an error in a change of substrate of 0.63 eV, against a bar of 0.40 and 1.31 for predicting no change", "least_change_taken_as_resolved": "0.65 eV"}, "hole barrier": {"bar": "missed, with an error in a change of substrate of 0.80 eV, against a bar of 0.40 and 1.71 for predicting no change", "least_change_taken_as_resolved": "0.8 eV"}}, "failed": {"a barrier's change between two metals on one substrate": "an error of 0.44 eV, against a bar of 0.40 and 0.38 for predicting no change", "work of separation": "an error in a change of 1.04 J/m², against a bar of 0.45 and 0.54 for predicting no change"}}, "known_limit": "Against measurements of liquid metals on crystals with a gap, this method's works of separation did worse than predicting no change. They are those of ideal, clean faces, and can be many times the measured ones, above all on diamond, SiC and nitrides.", "warnings": ["Nothing tests whether the two crystals would react, or whether this interface could be grown. Other faces, endings or oxygen contents can give very different values."], "substrate": {"formula": "Y2Si2O7", "space_group": "C2/m", "lattice_lengths_A": [6.876, 8.965, 4.718], "face": "(110)", "cells_in_the_ending": 1, "outer_planes_before_relaxing": "O₂, Y at 0.4 Å, Si at 0.9 Å, O at 1.6 Å", "hse06_gap_eV": 6.62, "spin_orbit_coupling_included": true, "bare_ionisation_energy_eV": 7.84, "bare_electron_affinity_eV": 1.22}, "film": {"formula": "WSi2", "space_group": "I4/mmm", "lattice_lengths_A": [3.204, 3.204, 7.795], "face": "(001)", "cells_in_the_ending": 1, "outer_planes_before_relaxing": "Si, W at 1.3 Å, Si at 2.6 Å", "bare_work_function_eV": 4.63}, "fit": "8 cells of WSi₂(001) on 3 of Y₂Si₂O₇(110), with [120] along [1-12], in 79.3 Å² and 204 atoms; the film is strained by +0.4% and −3.7% in the plane and +0.8% along its normal", "values": {"electron_barrier_eV": 1.59, "hole_barrier_eV": 5.03, "work_of_separation_J_per_m2": 1.35, "shortest_distance_across_A": 1.75, "interface_dipole_eV": 1.82}, "standard_errors": {}, "definitions": {"electron_barrier_eV": "The substrate's conduction edge less the Fermi level.", "hole_barrier_eV": "The Fermi level less the substrate's valence edge.", "work_of_separation_J_per_m2": "The energy to part the interface into two relaxed slabs, with the film still strained.", "shortest_distance_across_A": "The shortest distance between an atom of the substrate and one of the film.", "interface_dipole_eV": "How far joining raises the film's levels against the substrate's, from where a common vacuum level puts them."}, "search": ["the learned potential PET-MAD, with D3's dispersion, relaxed 32 placings, and has a work of separation of 1.36 J/m² for this one", "Y₂Si₂O₇ ends, before relaxing and in one cell of its face, in O₂, Y at 0.4 Å, Si at 0.9 Å, O at 1.6 Å", "WSi₂ ends, before relaxing and in one cell of its face, in Si, W at 1.3 Å, Si at 2.6 Å"], "other_endings": [], "bonding": "shortest distance across 1.75 Å (Si–O, the film's atom first); contacts within 1.17 times their covalent radii and 0.7 Å of both atoms' shortest: Si–O 6.3 per nm² at 1.75–1.88 Å, Si–Y 5.0 per nm² at 2.70–3.20 Å, W–Y 2.5 per nm² at 3.43–3.47 Å", "structure": {"cell_A": [[4.019, 5.606, 0.0], [-10.135, 5.606, 0.0], [0.0, 0.0, 46.08]], "symbols": "O O Y Si O O O Si Y O O O O Y Si O O O Si Y O O O O Y Si O O O Si Y O O O O Y Si O O O Si Y O O O O Y Si O O O Si Y O O O O Y Si O O O Si Y O O O O Y Si O O O Si Y O O O O Y Si O O O Si Y O O O O Y Si O O O Si Y O O O O Y Si O O O Si Y O O O O Y Si O O O Si Y O O O O Y Si O O O Si Y O O Si W Si Si W Si Si W Si Si W Si Si W Si Si W Si Si W Si Si W Si Si W Si Si W Si Si W Si Si W Si Si W Si Si W Si Si W Si Si W Si Si W Si Si W Si Si W Si Si W Si Si W Si Si W Si Si W Si Si W Si", "substrate_atoms": 132, "positions_from_the_learned_potential_A": [[-2.58, 6.01, 7.0], [-5.81, 8.33, 6.73], [-4.28, 9.73, 7.35], [-1.92, 7.31, 7.68], [-3.05, 8.29, 8.41], [-0.96, 6.79, 8.94], [-4.98, 10.13, 9.35], [-5.15, 5.72, 10.05], [-3.53, 8.7, 10.55], [-6.39, 5.03, 10.85], [-4.24, 6.63, 11.05], [-2.08, 7.97, 12.2], [-4.67, 9.62, 12.23], [-2.8, 5.89, 12.63], [-5.17, 3.36, 13.1], [-6.1, 4.51, 13.81], [-5.16, 8.09, 14.27], [-3.52, 6.06, 14.74], [-4.44, 7.2, 15.45], [-6.82, 4.67, 15.92], [-0.92, 6.55, 16.32], [-3.52, 8.2, 16.35], [-5.4, 3.93, 17.58], [-7.99, 5.58, 17.61], [-2.1, 7.45, 18.01], [-5.17, 10.53, 18.48], [-5.4, 6.07, 19.19], [-4.46, 9.65, 19.66], [-2.82, 7.62, 20.12], [-3.74, 8.77, 20.83], [-1.4, 6.24, 21.31], [-4.94, 8.11, 21.7], [-6.84, 4.16, 21.73], [-9.42, 5.49, 22.84], [-2.56, 7.19, 22.99], [-5.42, 3.44, 23.41], [-3.7, 6.45, 23.85], [-4.76, 7.49, 24.51], [-7.76, 5.41, 24.75], [-5.84, 4.01, 25.63], [-7.27, 4.66, 26.12], [-5.72, 7.69, 26.44], [-4.36, 9.26, 26.59], [-1.0, 6.06, 27.11], [-7.3, 6.01, 7.0], [-0.39, 2.73, 6.73], [1.14, 4.12, 7.35], [-6.63, 7.31, 7.68], [-7.77, 8.29, 8.41], [-5.68, 6.79, 8.94], [0.44, 4.53, 9.35], [-9.87, 5.72, 10.05], [1.89, 3.09, 10.55], [3.04, 5.03, 10.85], [-8.96, 6.63, 11.05], [-6.79, 7.97, 12.2], [0.75, 4.02, 12.23], [-7.51, 5.89, 12.63], [-5.87, 8.97, 13.1], [-6.79, 10.11, 13.81], [0.26, 2.48, 14.27], [-8.23, 6.06, 14.74], [0.98, 1.6, 15.45], [2.62, 4.67, 15.92], [-5.64, 6.55, 16.32], [-8.23, 8.2, 16.35], [-6.1, 9.53, 17.58], [1.45, 5.58, 17.61], [-6.82, 7.45, 18.01], [0.25, 4.93, 18.48], [0.02, 0.46, 19.19], [0.96, 4.04, 19.66], [-7.54, 7.62, 20.12], [1.68, 3.16, 20.83], [-6.12, 6.24, 21.31], [0.48, 2.51, 21.7], [2.6, 4.16, 21.73], [-0.02, 5.48, 23.15], [-7.33, 7.18, 22.96], [-6.08, 9.03, 23.31], [-8.52, 6.46, 23.77], [0.64, 1.87, 24.61], [1.58, 5.69, 25.31], [-7.11, 9.05, 25.3], [2.24, 4.51, 26.21], [-0.2, 1.92, 26.72], [1.21, 3.66, 27.16], [-7.2, 5.99, 27.16], [2.14, 6.01, 7.0], [-1.09, 8.33, 6.73], [-3.58, 4.12, 7.35], [-1.22, 1.7, 7.68], [-2.35, 2.68, 8.41], [-0.27, 1.18, 8.94], [-4.28, 4.53, 9.35], [-0.44, 5.72, 10.05], [-2.83, 3.09, 10.55], [-1.68, 5.03, 10.85], [0.48, 6.63, 11.05], [-1.38, 2.36, 12.2], [-3.97, 4.02, 12.23], [1.92, 5.89, 12.63], [-0.45, 3.36, 13.1], [-1.38, 4.51, 13.81], [-4.46, 2.48, 14.27], [1.2, 6.06, 14.74], [0.28, 7.2, 15.45], [-2.1, 4.67, 15.92], [-0.22, 0.94, 16.32], [-2.82, 2.6, 16.35], [-0.68, 3.93, 17.58], [-3.27, 5.58, 17.61], [-1.4, 1.85, 18.01], [-4.47, 4.93, 18.48], [-0.68, 6.07, 19.19], [-3.76, 4.04, 19.66], [-2.12, 2.02, 20.12], [-3.04, 3.16, 20.83], [-0.7, 0.63, 21.31], [-4.24, 2.51, 21.7], [-2.12, 4.16, 21.73], [-4.56, 5.42, 22.93], [-1.87, 1.47, 23.13], [-0.72, 3.38, 23.42], [0.91, 6.5, 24.01], [0.05, 7.73, 24.65], [-2.83, 5.72, 25.04], [-1.26, 3.73, 25.67], [-2.01, 5.04, 26.27], [-4.41, 2.7, 26.8], [-3.23, 4.62, 27.29], [3.38, 5.21, 27.16], [-1.8, 1.96, 39.35], [1.59, 5.46, 38.02], [-1.8, 1.96, 36.77], [1.59, 5.46, 35.46], [-1.81, 1.96, 34.15], [1.59, 5.47, 32.84], [-1.8, 1.96, 31.5], [1.57, 5.5, 30.29], [-2.04, 1.98, 28.83], [-3.33, 4.76, 39.35], [-3.96, 2.66, 38.02], [-3.33, 4.76, 36.77], [-3.96, 2.66, 35.46], [-3.34, 4.76, 34.15], [-3.96, 2.65, 32.84], [-3.33, 4.73, 31.57], [-4.01, 2.64, 30.23], [-3.3, 4.75, 29.03], [-0.56, 6.16, 39.35], [-1.18, 4.06, 38.02], [-0.56, 6.16, 36.77], [-1.18, 4.06, 35.46], [-0.56, 6.16, 34.15], [-1.18, 4.05, 32.84], [-0.56, 6.15, 31.55], [-1.18, 4.03, 30.26], [-0.69, 6.07, 28.93], [-7.63, 6.16, 39.35], [-4.24, 9.67, 38.02], [-7.64, 6.16, 36.77], [-4.24, 9.67, 35.46], [-7.64, 6.16, 34.15], [-4.25, 9.68, 32.84], [-7.65, 6.19, 31.51], [-4.25, 9.69, 30.27], [-7.52, 6.1, 28.9], [-4.86, 7.56, 39.35], [-5.49, 5.46, 38.02], [-4.86, 7.56, 36.77], [-5.49, 5.46, 35.46], [-4.86, 7.57, 34.15], [-5.49, 5.46, 32.85], [-4.86, 7.56, 31.54], [-5.47, 5.44, 30.31], [-4.72, 7.48, 28.98], [-2.09, 8.97, 39.35], [-2.71, 6.86, 38.02], [-2.09, 8.97, 36.77], [-2.71, 6.86, 35.46], [-2.09, 8.97, 34.15], [-2.71, 6.86, 32.86], [-2.11, 8.96, 31.54], [-2.71, 6.84, 30.33], [-2.2, 8.96, 28.92], [0.97, 3.36, 39.35], [0.35, 1.26, 38.02], [0.97, 3.36, 36.77], [0.34, 1.26, 35.46], [0.97, 3.36, 34.15], [0.35, 1.26, 32.83], [0.99, 3.36, 31.52], [0.37, 1.31, 30.14], [1.09, 3.49, 28.93], [-6.39, 10.37, 39.35], [-7.01, 8.27, 38.02], [-6.39, 10.37, 36.77], [-7.02, 8.27, 35.46], [-6.39, 10.37, 34.15], [-7.01, 8.27, 32.83], [-6.39, 10.4, 31.5], [-6.97, 8.28, 30.18], [-6.48, 10.47, 28.9]], "relaxed_positions_A": [[-2.58, 6.01, 7.0], [-5.81, 8.33, 6.73], [-4.28, 9.73, 7.35], [-1.92, 7.31, 7.68], [-3.05, 8.29, 8.41], [-0.96, 6.79, 8.94], [-4.98, 10.13, 9.35], [-5.15, 5.72, 10.05], [-3.53, 8.7, 10.55], [-6.39, 5.03, 10.85], [-4.24, 6.63, 11.05], [-2.08, 7.97, 12.2], [-4.67, 9.62, 12.23], [-2.8, 5.89, 12.63], [-5.17, 3.36, 13.1], [-6.1, 4.51, 13.81], [-5.16, 8.09, 14.27], [-3.52, 6.06, 14.74], [-4.44, 7.2, 15.45], [-6.82, 4.67, 15.92], [-0.92, 6.55, 16.32], [-3.52, 8.2, 16.35], [-5.4, 3.93, 17.58], [-7.99, 5.58, 17.61], [-2.1, 7.45, 18.01], [-5.17, 10.53, 18.48], [-5.4, 6.07, 19.19], [-4.46, 9.65, 19.66], [-2.82, 7.62, 20.12], [-3.74, 8.77, 20.83], [-1.4, 6.24, 21.31], [-4.94, 8.11, 21.7], [-6.84, 4.16, 21.73], [-9.4, 5.49, 22.81], [-2.56, 7.2, 22.96], [-5.42, 3.45, 23.43], [-3.7, 6.46, 23.84], [-4.75, 7.5, 24.49], [-7.7, 5.44, 24.72], [-5.85, 4.01, 25.61], [-7.27, 4.68, 26.11], [-5.7, 7.69, 26.46], [-4.43, 9.34, 26.54], [-1.0, 6.04, 27.08], [-7.3, 6.01, 7.0], [-0.39, 2.73, 6.73], [1.14, 4.12, 7.35], [-6.63, 7.31, 7.68], [-7.77, 8.29, 8.41], [-5.68, 6.79, 8.94], [0.44, 4.53, 9.35], [-9.87, 5.72, 10.05], [1.89, 3.09, 10.55], [3.04, 5.03, 10.85], [-8.96, 6.63, 11.05], [-6.79, 7.97, 12.2], [0.75, 4.02, 12.23], [-7.51, 5.89, 12.63], [-5.87, 8.97, 13.1], [-6.79, 10.11, 13.81], [0.26, 2.48, 14.27], [-8.23, 6.06, 14.74], [0.98, 1.6, 15.45], [2.62, 4.67, 15.92], [-5.64, 6.55, 16.32], [-8.23, 8.2, 16.35], [-6.1, 9.53, 17.58], [1.45, 5.58, 17.61], [-6.82, 7.45, 18.01], [0.25, 4.93, 18.48], [0.02, 0.46, 19.19], [0.96, 4.04, 19.66], [-7.54, 7.62, 20.12], [1.68, 3.16, 20.83], [-6.12, 6.24, 21.31], [0.48, 2.51, 21.7], [2.6, 4.16, 21.73], [-0.02, 5.49, 23.08], [-7.33, 7.2, 22.92], [-6.07, 9.03, 23.33], [-8.5, 6.47, 23.76], [0.64, 1.86, 24.58], [1.52, 5.63, 25.25], [-7.13, 9.02, 25.28], [2.2, 4.48, 26.18], [-0.22, 1.88, 26.7], [1.17, 3.64, 27.14], [-7.21, 6.0, 27.15], [2.14, 6.01, 7.0], [-1.09, 8.33, 6.73], [-3.58, 4.12, 7.35], [-1.22, 1.7, 7.68], [-2.35, 2.68, 8.41], [-0.27, 1.18, 8.94], [-4.28, 4.53, 9.35], [-0.44, 5.72, 10.05], [-2.83, 3.09, 10.55], [-1.68, 5.03, 10.85], [0.48, 6.63, 11.05], [-1.38, 2.36, 12.2], [-3.97, 4.02, 12.23], [1.92, 5.89, 12.63], [-0.45, 3.36, 13.1], [-1.38, 4.51, 13.81], [-4.46, 2.48, 14.27], [1.2, 6.06, 14.74], [0.28, 7.2, 15.45], [-2.1, 4.67, 15.92], [-0.22, 0.94, 16.32], [-2.82, 2.6, 16.35], [-0.68, 3.93, 17.58], [-3.27, 5.58, 17.61], [-1.4, 1.85, 18.01], [-4.47, 4.93, 18.48], [-0.68, 6.07, 19.19], [-3.76, 4.04, 19.66], [-2.12, 2.02, 20.12], [-3.04, 3.16, 20.83], [-0.7, 0.63, 21.31], [-4.24, 2.51, 21.7], [-2.12, 4.16, 21.73], [-4.56, 5.43, 22.91], [-1.88, 1.47, 23.1], [-0.72, 3.38, 23.43], [0.9, 6.5, 23.97], [0.04, 7.73, 24.62], [-2.83, 5.71, 25.03], [-1.28, 3.72, 25.64], [-2.01, 5.03, 26.26], [-4.43, 2.69, 26.82], [-3.22, 4.6, 27.28], [3.31, 5.23, 27.11], [-1.79, 1.92, 39.34], [1.6, 5.42, 38.01], [-1.8, 1.92, 36.76], [1.6, 5.42, 35.45], [-1.8, 1.92, 34.14], [1.6, 5.43, 32.83], [-1.8, 1.93, 31.47], [1.55, 5.47, 30.25], [-2.03, 1.99, 28.81], [-3.32, 4.72, 39.34], [-3.95, 2.62, 38.01], [-3.33, 4.72, 36.76], [-3.95, 2.62, 35.45], [-3.33, 4.72, 34.14], [-3.96, 2.61, 32.84], [-3.33, 4.69, 31.56], [-4.0, 2.58, 30.21], [-3.3, 4.69, 29.03], [-0.55, 6.12, 39.34], [-1.18, 4.02, 38.01], [-0.55, 6.12, 36.76], [-1.18, 4.02, 35.45], [-0.55, 6.13, 34.14], [-1.17, 4.01, 32.83], [-0.57, 6.12, 31.55], [-1.14, 4.0, 30.25], [-0.67, 6.07, 28.93], [-7.63, 6.12, 39.34], [-4.23, 9.63, 38.01], [-7.63, 6.12, 36.76], [-4.23, 9.63, 35.45], [-7.63, 6.13, 34.14], [-4.24, 9.64, 32.82], [-7.63, 6.15, 31.49], [-4.27, 9.65, 30.25], [-7.52, 6.15, 28.89], [-4.85, 7.53, 39.34], [-5.48, 5.42, 38.01], [-4.86, 7.53, 36.76], [-5.48, 5.42, 35.45], [-4.86, 7.53, 34.14], [-5.48, 5.42, 32.83], [-4.86, 7.51, 31.5], [-5.48, 5.38, 30.28], [-4.68, 7.4, 28.95], [-2.08, 8.93, 39.34], [-2.7, 6.83, 38.01], [-2.08, 8.93, 36.76], [-2.71, 6.82, 35.45], [-2.08, 8.93, 34.14], [-2.71, 6.82, 32.85], [-2.11, 8.92, 31.51], [-2.7, 6.79, 30.31], [-2.21, 8.88, 28.88], [0.98, 3.32, 39.34], [0.35, 1.22, 38.01], [0.98, 3.32, 36.76], [0.35, 1.22, 35.45], [0.97, 3.32, 34.14], [0.35, 1.23, 32.82], [1.02, 3.32, 31.5], [0.4, 1.27, 30.06], [1.1, 3.42, 28.92], [-6.38, 10.33, 39.34], [-7.01, 8.23, 38.01], [-6.38, 10.33, 36.76], [-7.01, 8.23, 35.45], [-6.39, 10.33, 34.14], [-6.99, 8.24, 32.82], [-6.4, 10.39, 31.48], [-6.95, 8.28, 30.15], [-6.53, 10.46, 28.85]], "largest_force_eV_per_A": 0.062}, "run_times": ["structure search with the learned potential PET-MAD and D3 (204 atoms): 390 s on 16 vCPUs (AMD EPYC).", "r²SCAN+rVV10 potentials and edges of a bulk crystal in our DFT code (11 atoms): 6 s on 16 vCPUs (AMD EPYC).", "HSE06 band edges of a bulk crystal in our DFT code (11 atoms): 8 s on 16 vCPUs (AMD EPYC).", "r²SCAN+rVV10 relaxation of a slab in our DFT code, 3 runs (72 to 204 atoms): 45 to 376 s each on 16 vCPUs (AMD EPYC).", "r²SCAN+rVV10 single point of a slab in our DFT code (204 atoms): 337 s on 60 vCPUs (Intel Xeon).", "r²SCAN+rVV10 single point of a slab in our DFT code, 2 runs (72 to 132 atoms): 56 to 216 s each on 16 vCPUs (AMD EPYC)."]}